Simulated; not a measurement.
{"formula": "TiVIn2", "space_group": "P4/mmm", "property": "altermagnetism and spin splitting", "method": {"name": "r²SCAN", "program": "dft", "known_error": "Its classing of a given order agreed with a second analysis for all 137 antiferromagnets in our tests, so it is as sure as the calculated order and structure."}, "notes": ["In the calculated order, spins are opposed in all of the V–V pairs at 2.98 Å and in none at 4.22 Å. The real crystal's pattern can be another.", "The remaining notes are on the crystal's structure and ground state.", "r²SCAN can give a metal moments that are too large, or that the real one lacks, and can choose the wrong order."], "values": {"is_altermagnet": false, "largest_spin_moment_within_a_sphere_μB": 2.4}, "structure": {"cell": {"a": 2.981, "c": 8.472}, "sites": [["Ti", "1a", 0, 0, 0], ["V", "1b", 0, 0, 0.5], ["In", "2h", 0.5, 0.5, 0.254]], "relaxed_in": "r²SCAN", "starting_structure": "a guess, made by putting other elements into a known structure and scaling its cell"}, "ground_state": {"method": "r²SCAN", "program": "dft", "energy_above_hull_meV_per_atom": 54, "magnetic_order": "antiferromagnetic"}, "notes_on_the_results": {"notes": ["It isn't an altermagnet, since a translation takes one spin's atoms to the other's, which makes the two spins' bands the same at every k-point. None of the orders that were searched is one."]}}